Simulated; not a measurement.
{"property": "segregation of a dopant, solute or vacancy to a planar fault", "host": "HfN", "host_structure": "rock-salt", "fault": "coherent twin boundary through the cations on (1 1 1)", "guest": "O on a site of N", "series": ["Guests on sites of N at the coherent twin boundary through the cations on (1 1 1) in rock-salt HfN"], "definition": "A segregation energy is that of the cell with the guest at a site, less that with it at the reference, 9.2 Å from the fault's middle. A negative one means that the fault binds the guest. The crystal is mirrored across the boundary.", "method": "r²SCAN, with plane waves and PAW, in a fixed periodic cell of 252 sites, in which the faults lie 18 Å apart and the guest 9.6 Å from its images. The learned potential PET-MAD, which knows no charge, relaxed 12 starts, with the guest or its neighbours pushed off each site. r²SCAN relaxed every atom, from each ideal site, keeping each start's symmetry. The plane waves faded out smoothly about a cutoff of 540 eV, with Gaussian smearing of 0.2 eV, and energies are taken to zero width. It was relaxed on 3×3×1 k-points, and its energy is on 8×8×2. The DFT code's search for lower electronic states ran on each final structure, on the coarser mesh, and included magnetic ones. PBEsol and RPBE repeated the main sites as single points on r²SCAN's structures, at 510 and 510 eV. The structures were scaled by 0.995 for PBEsol and 1.011 for RPBE, which brings the pure host to that functional's own volume. There is no spin–orbit coupling, and no vibration or temperature. Neighbours are listed out to 2.76 Å, or to 1.22 times the nearest one's distance if that is more.", "known_errors": "These segregation energies haven't been checked against measurements. Wider or longer cells, or denser k-meshes, moved the energies of ten substitutional solutes in nonmagnetic elemental metals by 0.005 eV (5%) on average, and at most by 0.02. Larger cells weren't tried in compounds. A search with three times the starts and no symmetry changed one of 13 cases drawn at random, none of them an interstitial, by over 0.01 eV. That was Ni in TiN, by 0.06, which can leave its site in several directions. A metal's expansion is an estimate, corrected by the finer mesh's stress and a guessed stiffness, and can differ by 0.05 Å from its relaxed structure's.", "doubts": ["Some of these results are doubtful; see the notes after them."], "segregation_energy_on_the_site_nearest_the_fault's_middle_eV": {"r2SCAN": -0.055, "PBEsol": -0.107, "RPBE": -0.067}, "agreement": "The methods agree on the sign. They span 0.052, or 68% of their mean size.", "sites": [{"height_ang": -1.39, "segregation_energy_eV": {"r2SCAN": -0.055, "PBEsol": -0.107, "RPBE": -0.067}, "r2SCAN": {"without_the_guest": {"neighbours_ang": "3 Hf at 2.235, 3 Hf at 2.313", "bader_charge_e": -1.96}, "neighbours_ang": "3 Hf at 2.303, 3 Hf at 2.371, 1 N at 2.775", "move_off_the_site_ang": 0.03, "bader_charge_e": -1.51, "segregation_on_the_coarser_mesh_eV": -0.089}}, {"height_ang": -3.94, "segregation_energy_eV": {"r2SCAN": 0.01, "PBEsol": 0.031, "RPBE": 0.007}, "r2SCAN": {"without_the_guest": {"neighbours_ang": "3 Hf at 2.255, 3 Hf at 2.279", "bader_charge_e": -2.02}, "neighbours_ang": "3 Hf at 2.352, 3 Hf at 2.383", "move_off_the_site_ang": 0.0, "bader_charge_e": -1.53, "segregation_on_the_coarser_mesh_eV": -0.064}}, {"height_ang": -6.58, "segregation_energy_eV": {"r2SCAN": 0.108}, "r2SCAN": {"without_the_guest": {"neighbours_ang": "6 Hf at 2.258", "bader_charge_e": -2.03}, "neighbours_ang": "3 Hf at 2.345, 3 Hf at 2.354", "move_off_the_site_ang": 0.01, "bader_charge_e": -1.54, "segregation_on_the_coarser_mesh_eV": 0.048}}, {"height_ang": -9.18, "role": "the reference", "stands_at_eV": 0.0, "r2SCAN": {"without_the_guest": {"neighbours_ang": "6 Hf at 2.265", "bader_charge_e": -2.02}, "neighbours_ang": "6 Hf at 2.358", "move_off_the_site_ang": 0.0, "bader_charge_e": -1.53}}], "change_in_the_fault's_energy_for_each_percent_of_those_sites_mJ_per_m2": {"about": "It's an estimate for dilute guests spread at random, with no segregation. One part sums the energies on the 4 atomic planes of N nearest the fault, and is uncertain by about 7.8, from the reference alone. The other is from the fault's own stress, as each per cent changes the lattice by +0.01%, taken as alike along all axes.", "r2SCAN": -1.0, "its_parts": {"from_the_sites": -1.6, "from_the_lattice": 0.6}}, "relaxation_volume_at_the_reference_from_the_cell's_pressure_r2SCAN_ang3": 0.7, "clean_fault_r2SCAN": {"energy_mJ_per_m2": -98.4, "expansion_along_the_normal_ang": 0.09, "volume_for_each_site_ang3": 11.64}, "perfect_crystal_r2SCAN": {"space_group": "Fm-3m (225)", "unstrained_cell_to_which_the_indices_refer": {"a_ang": 4.526, "b_ang": 4.526, "c_ang": 4.526, "alpha": 90.0, "beta": 90.0, "gamma": 90.0}, "bulk_modulus_at_fixed_shape_and_sites_GPa": 282}, "structures_r2SCAN": {"about": "The atoms are those nearest the guest, in Å from it, with z along the fault's normal.", "cell_ang": [[9.6, 0.0, 0.0], [-4.8, 8.314, 0.0], [0.0, 0.0, 36.737]], "at_a_height_of_-1.39_ang": ["O 0.000 0.000 0.000", "Hf 1.651 -0.953 -1.292", "Hf 0.000 1.906 -1.292", "Hf -1.651 -0.953 -1.292", "Hf 1.624 0.937 1.451", "Hf 0.000 -1.875 1.451", "Hf -1.624 0.937 1.451", "N 0.000 0.000 2.775", "N 1.599 0.923 -2.517", "N 0.000 -1.846 -2.517", "N -1.599 0.923 -2.517", "N 1.593 2.754 0.035", "N -1.589 -2.757 0.035", "N 3.182 0.002 0.035", "N 1.589 -2.757 0.035", "N -3.182 0.002 0.035", "N -1.593 2.754 0.035", "Hf 0.000 0.000 -3.848", "Hf 3.197 1.846 -1.233", "Hf 0.000 -3.691 -1.233", "Hf -3.197 1.846 -1.233", "Hf 3.195 -1.845 1.418", "Hf 0.000 3.689 1.418", "Hf -3.195 -1.845 1.418"], "at_the_reference": ["O 0.000 0.000 0.000", "Hf 1.664 0.961 1.368", "Hf 0.000 -1.921 1.368", "Hf 1.664 -0.961 -1.368", "Hf -1.664 0.961 1.368", "Hf 0.000 1.921 -1.368", "Hf -1.664 -0.961 -1.368", "N 1.581 2.738 0.000", "N -1.581 -2.738 0.000", "N 3.162 0.000 0.000", "N 1.581 -2.738 0.000", "N -3.162 0.000 0.000", "N -1.581 2.738 0.000", "N 1.591 0.919 -2.581", "N 1.591 -0.919 2.581", "N 0.000 -1.838 -2.581", "N 0.000 1.838 2.581", "N -1.591 0.919 -2.581", "N -1.591 -0.919 2.581", "Hf 0.000 0.000 3.913", "Hf 0.000 0.000 -3.913", "Hf 3.210 1.853 -1.313", "Hf 0.000 -3.707 -1.313", "Hf -3.210 1.853 -1.313", "Hf 3.210 -1.853 1.313", "Hf 0.000 3.707 1.313", "Hf -3.210 -1.853 1.313"]}, "notes_on_the_results": {"doubts": ["The two farthest sites differ by 0.108 eV, or 196% of the largest energy near the fault, so the reference is that uncertain."]}, "run_times": ["r²SCAN relaxation of the perfect crystal, in the DFT code (2 atoms): 21 s on 8 vCPUs (AMD EPYC).", "a search of a boundary's structures on the learned potential PET-MAD (28 atoms): 53 s on 16 vCPUs (AMD EPYC).", "r²SCAN relaxation of a fault, with single points of it and of the perfect crystal, in the DFT code (28 atoms): 845 s on 16 vCPUs (AMD EPYC).", "a search of a guest's sites and forms on the learned potential PET-MAD (252 atoms): 63 s on 16 vCPUs (Intel Xeon).", "r²SCAN runs of the wide cell without a guest, in the DFT code, 2 runs (252 atoms): 690 to 1,404 s each on 16 vCPUs (AMD EPYC, Intel Xeon).", "r²SCAN relaxation and single point of a guest at one site, in the DFT code, 4 runs (252 atoms): 2,152 to 11,602 s each on 32 vCPUs (AMD EPYC, Intel Xeon).", "PBEsol search for the perfect crystal's volume, in the DFT code (2 atoms): 9 s on 8 vCPUs (AMD EPYC).", "PBEsol single points on r²SCAN's structures, in the DFT code (252 atoms): 1,946 s on 16 vCPUs (AMD EPYC 9755).", "PBEsol single points on r²SCAN's structures, in the DFT code, 2 runs (252 atoms): 60 to 70 s each on one H100.", "RPBE search for the perfect crystal's volume, in the DFT code (2 atoms): 13 s on 8 vCPUs (AMD EPYC).", "RPBE single points on r²SCAN's structures, in the DFT code (252 atoms): 2,317 s on 16 vCPUs (AMD EPYC 9755).", "RPBE single points on r²SCAN's structures, in the DFT code, 2 runs (252 atoms): 66 to 73 s each on one H100."]}